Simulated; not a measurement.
{"title": "Ordered monolayers of R–SH (R = undec-10-enyl) on bare Cu(100)", "method": "Plane-wave PAW DFT in VASP 6.6.1, at 0 K with no vibrations. rev-vdW-DF2 relaxed the structures, and r²SCAN+rVV10, optB88-vdW and BEEF-vdW are single points on those. The three vdW-DFs use VASP's recommended PAW datasets at 500 eV, and r²SCAN+rVV10 harder ones at 600 eV. The single points have real-space projectors, a dipole correction and on a metal a finer mesh of k-points than the relaxations. Smearing is Gaussian, of 0.15 eV on a metal and otherwise 0.03, and energies are extrapolated to none. At each density, rigid molecules with extended chains were packed from random starts, the learned potential PET-MAD-S with D3 relaxed and varied the best of those, and DFT relaxed the lowest few. The free molecule is the lowest of up to four conformers, with its chain extended.", "known_errors": "This kind of calculation missed our marks against measured monolayers, each of which was compared at its measured density, or else at the one with the lowest energy per molecule. For 33 layers the change of work function was off by 0.5 to 0.6 eV (69 to 87%, by the functional), mostly too negative, which is about as poor as guessing one value. Only 8 of those were measured from a clean face, and there rev-vdW-DF2 was off by 0.4 eV (56%). The tilts of 22 were off by 23° (109%), mostly too large. The thicknesses of 13 were off by 18%, and the densities of 18 by 19%, both mostly too small. The energies are unchecked. A second, harder search of 55 random layers found a packing over 0.1 eV lower for 3 of them, by up to 0.3 eV (16%). It moved their changes of work function, which depend strongly on the packing, by about 0.14 eV (12%) on average, and by up to 1.6 eV. Finer k-points moved 16 layers' energies by at most 0.02 eV (0.3% on average). The layer is a perfect crystal with at most three molecules in its cell, on a flat face. So small a cell can space the heads unevenly, which overstates a layer's crowding. A real layer has disordered chains, domains and pinholes, and may rebuild the face, as thiolates do on Cu, Ag and Au by binding adatoms. The search started from the stated form of the head, with acidic protons free to move, so another form may be lower. No barrier to forming the layer, or to its falling apart, was calculated. The energies leave out the entropy that a gas loses on binding, and any solvent, so they don't by themselves say which density forms. ", "face": {"name": "bare Cu(100)", "made": "The slab was cut from the bulk crystal, with 4 atomic layers. The lowest 2 are held at the bulk's places. It keeps the lattice constants of r²SCAN+rVV10, and was relaxed again in each layer's own cell."}, "molecule": {"formula": "C₁₁H₂₂S", "smiles": "SCCCCCCCCCC=C", "R": "undec-10-enyl"}, "equation": "R–SH → RS* + ½ H₂", "notation": "* marks what is on the face, and a negative energy is downhill from the clean face and the gas. A tilt is from the face's normal, and the thickness runs from the clean face's highest atom to each molecule's highest, both other than H, and is averaged over the cell's molecules. The change of work function is that of the vacuum level over the face, against that under the slab.", "layers": [{"molecules_per_nm²": 5.26, "area_per_molecule_Å²": 19.0, "molecules_in_the_cell": 2, "k_points": "6×9", "energy_of_the_equation_per_molecule_eV": {"rev-vdW-DF2": -2.23, "r²SCAN+rVV10": -2.54, "optB88-vdW": -2.56, "BEEF-vdW": -1.56}, "energy_per_area_in_rev-vdW-DF2_eV_per_nm²": -11.8, "change_of_work_function_eV": {"rev-vdW-DF2": -1.43, "r²SCAN+rVV10": -1.46, "optB88-vdW": -1.44, "BEEF-vdW": -1.26}, "work_function_of_the_clean_slab_eV": {"rev-vdW-DF2": 4.82, "r²SCAN+rVV10": 4.66, "optB88-vdW": 4.85, "BEEF-vdW": 4.74}, "tilt_of_each_tail_degrees": [30, 27], "thickness_Å": 14.2, "gauche_bonds_within_the_cell's_tails": 0, "each_molecule's_bonds_to_the_face_Å": ["S–Cu 2.32, S–Cu 2.33, S–Cu 2.34, S–Cu 2.35", "S–Cu 2.26, S–Cu 2.27, S–Cu 2.50, S–Cu 2.71"], "packings_relaxed_with_the_potential": 78, "DFT's_other_packings_above_it_eV_per_molecule": [0.03, 0.06]}, {"molecules_per_nm²": 4.51, "area_per_molecule_Å²": 22.2, "molecules_in_the_cell": 2, "k_points": "5×7", "energy_of_the_equation_per_molecule_eV": {"rev-vdW-DF2": -2.26, "r²SCAN+rVV10": -2.55, "optB88-vdW": -2.55, "BEEF-vdW": -1.73}, "energy_per_area_in_rev-vdW-DF2_eV_per_nm²": -10.2, "change_of_work_function_eV": {"rev-vdW-DF2": -1.56, "r²SCAN+rVV10": -1.6, "optB88-vdW": -1.52, "BEEF-vdW": -1.39}, "work_function_of_the_clean_slab_eV": {"rev-vdW-DF2": 4.81, "r²SCAN+rVV10": 4.65, "optB88-vdW": 4.85, "BEEF-vdW": 4.73}, "tilt_of_each_tail_degrees": [36, 38], "thickness_Å": 13.1, "gauche_bonds_within_the_cell's_tails": 0, "each_molecule's_bonds_to_the_face_Å": ["S–Cu 2.33, S–Cu 2.34, S–Cu 2.34, S–Cu 2.37", "S–Cu 2.26, S–Cu 2.33, S–Cu 2.36, S–Cu 2.46"], "packings_relaxed_with_the_potential": 80, "DFT's_other_packings_above_it_eV_per_molecule": [0.04, 0.11]}, {"molecules_per_nm²": 3.94, "area_per_molecule_Å²": 25.4, "molecules_in_the_cell": 1, "k_points": "8×9", "energy_of_the_equation_per_molecule_eV": {"rev-vdW-DF2": -2.27, "r²SCAN+rVV10": -2.56, "optB88-vdW": -2.57, "BEEF-vdW": -1.71}, "energy_per_area_in_rev-vdW-DF2_eV_per_nm²": -8.9, "change_of_work_function_eV": {"rev-vdW-DF2": -1.2, "r²SCAN+rVV10": -1.23, "optB88-vdW": -1.13, "BEEF-vdW": -1.04}, "work_function_of_the_clean_slab_eV": {"rev-vdW-DF2": 4.82, "r²SCAN+rVV10": 4.66, "optB88-vdW": 4.84, "BEEF-vdW": 4.73}, "tilt_of_each_tail_degrees": [47], "thickness_Å": 11.2, "gauche_bonds_within_the_cell's_tails": 0, "each_molecule's_bonds_to_the_face_Å": ["S–Cu 2.31, S–Cu 2.33, S–Cu 2.39, S–Cu 2.56"], "packings_relaxed_with_the_potential": 71, "DFT's_other_packings_above_it_eV_per_molecule": [0.02, 0.03]}], "between_the_densities": {"molecules_per_nm²_with_the_lowest_energy_per_molecule": {"rev-vdW-DF2": 3.94, "r²SCAN+rVV10": 3.94, "optB88-vdW": 3.94, "BEEF-vdW": 4.51}, "one_density_is_within_0.05_eV_of_the_lowest_in_every_method": true, "energy_of_each_added_molecule_eV": {"from 3.94 to 4.51 per nm²": {"rev-vdW-DF2": -2.2, "r²SCAN+rVV10": -2.5, "optB88-vdW": -2.4, "BEEF-vdW": -1.9}, "from 4.51 to 5.26 per nm²": {"rev-vdW-DF2": -2.1, "r²SCAN+rVV10": -2.5, "optB88-vdW": -2.6, "BEEF-vdW": -0.6}}, "note": "An added molecule's energy is a small difference between two layers, which magnifies their errors several times."}, "structure_of_one_layer": {"molecules_per_nm²": 4.51, "cell_Å": [[-7.552, 2.518, 0.0], [-2.518, -5.035, 0.0], [0.0, 0.0, 42.0]], "atoms_Å": ["Cu -6.29 -1.26 1.00 held", "Cu -5.04 0.00 2.78 held", "Cu -3.79 1.25 4.65", "Cu -5.00 -2.57 6.45", "Cu -6.29 1.26 1.00 held", "Cu -7.55 -2.52 2.78 held", "Cu -6.30 -1.25 4.60", "Cu -5.02 0.02 6.48", "Cu -3.78 -1.26 1.00 held", "Cu -2.52 0.00 2.78 held", "Cu -3.77 -3.76 4.64", "Cu -2.54 -2.53 6.47", "Cu -3.78 1.26 1.00 held", "Cu -5.04 -2.52 2.78 held", "Cu -3.78 -1.26 4.63", "Cu -2.56 0.04 6.41", "Cu -1.26 -1.26 1.00 held", "Cu 0.00 0.00 2.78 held", "Cu -8.81 -1.26 4.67", "Cu -7.53 -0.01 6.52", "Cu -3.78 -3.78 1.00 held", "Cu -2.52 -2.52 2.78 held", "Cu -1.24 -1.28 4.60", "Cu 0.00 0.04 6.50", "Cu -8.81 -1.26 1.00 held", "Cu -7.55 0.00 2.78 held", "Cu -6.30 1.27 4.67", "Cu -7.58 -2.55 6.49", "S -6.27 -1.32 7.98", "C -6.74 -1.13 9.77", "C -6.20 0.16 10.37", "C -6.61 0.32 11.84", "C -6.14 1.64 12.46", "C -6.59 1.82 13.91", "C -6.10 3.13 14.53", "C -6.55 3.33 15.98", "C -6.00 4.62 16.60", "C -6.40 4.80 18.07", "C -5.84 6.06 18.66", "C -4.99 6.12 19.69", "H -7.85 -1.15 9.78", "H -6.37 -2.02 10.29", "H -5.10 0.18 10.28", "H -6.57 1.02 9.77", "H -7.72 0.25 11.93", "H -6.22 -0.53 12.43", "H -5.04 1.69 12.40", "H -6.52 2.48 11.85", "H -6.22 0.97 14.52", "H -7.69 1.78 13.96", "H -4.99 3.16 14.49", "H -6.45 3.98 13.91", "H -7.65 3.35 16.02", "H -6.24 2.46 16.59", "H -6.34 5.49 16.01", "H -4.89 4.62 16.53", "H -7.51 4.81 18.14", "H -6.05 3.93 18.66", "H -6.15 7.00 18.17", "H -4.66 5.21 20.20", "H -4.61 7.07 20.06", "S -3.93 -6.17 7.97", "C -4.45 -5.73 9.69", "C -3.97 -4.35 10.12", "C -4.37 -4.08 11.58", "C -3.85 -2.76 12.14", "C -4.27 -2.53 13.59", "C -3.73 -1.23 14.19", "C -4.17 -1.00 15.64", "C -3.63 0.29 16.24", "C -4.07 0.52 17.69", "C -3.59 1.83 18.24", "C -2.82 1.97 19.33", "H -5.55 -5.80 9.70", "H -4.05 -6.52 10.35", "H -2.87 -4.29 10.01", "H -4.39 -3.59 9.45", "H -5.48 -4.09 11.66", "H -4.02 -4.91 12.22", "H -2.74 -2.74 12.07", "H -4.20 -1.91 11.51", "H -3.94 -3.38 14.21", "H -5.38 -2.52 13.65", "H -2.62 -1.23 14.14", "H -4.06 -0.37 13.57", "H -5.28 -0.99 15.68", "H -3.86 -1.86 16.26", "H -3.95 1.15 15.62", "H -2.52 0.28 16.19", "H -5.18 0.51 17.72", "H -3.73 -0.31 18.33", "H -3.89 2.72 17.68", "H -2.50 1.10 19.92", "H -2.50 2.95 19.68"]}, "run_times": ["rev-vdW-DF2 relaxation of a molecule in VASP, with the learned potential PET-MAD-S choosing the steps, 4 runs (34 atoms): 273 to 756 s each on 32 vCPUs (AMD EPYC).", "single points of a molecule in VASP, in rev-vdW-DF2, optB88-vdW, BEEF-vdW (34 atoms): 406 s on 32 vCPUs (AMD EPYC).", "single points of a molecule in VASP, in r²SCAN+rVV10 (34 atoms): 473 s on 32 vCPUs (Intel Xeon).", "rev-vdW-DF2 relaxation of a molecule in VASP, with the learned potential PET-MAD-S choosing the steps (2 atoms): 160 s on 8 vCPUs (AMD EPYC).", "single points of a molecule in VASP, in rev-vdW-DF2, optB88-vdW, BEEF-vdW (2 atoms): 206 s on 8 vCPUs (AMD EPYC).", "single points of a molecule in VASP, in r²SCAN+rVV10 (2 atoms): 183 s on 8 vCPUs (AMD EPYC).", "search over packings with the learned potential PET-MAD-S and D3, 2 runs (90 to 94 atoms): 583 to 1,146 s each on 32 vCPUs (AMD EPYC).", "rev-vdW-DF2 relaxation in VASP, with the learned potential PET-MAD-S choosing the steps, 6 runs (90 to 94 atoms): 1,869 to 3,420 s each on 32 vCPUs (AMD EPYC, Intel Xeon).", "rev-vdW-DF2 relaxation in VASP, with the learned potential PET-MAD-S choosing the steps, 12 runs (16 to 49 atoms): 561 to 6,878 s each on 16 vCPUs (AMD EPYC).", "single points in VASP, in rev-vdW-DF2, optB88-vdW, BEEF-vdW, 3 runs (90 to 94 atoms): 2,572 to 3,060 s each on 32 vCPUs (AMD EPYC, Intel Xeon).", "single points in VASP, in rev-vdW-DF2, optB88-vdW, BEEF-vdW, 7 runs (16 to 49 atoms): 1,182 to 3,176 s each on 16 vCPUs (AMD EPYC, Intel Xeon).", "single points in VASP, in r²SCAN+rVV10, 6 runs (16 to 94 atoms): 1,083 to 4,126 s each on 32 vCPUs (AMD EPYC, Intel Xeon).", "single points in VASP, in rev-vdW-DF2, with spin, 2 runs (90 to 94 atoms): 944 to 1,022 s each on 32 vCPUs (AMD EPYC).", "search over packings with the learned potential PET-MAD-S and D3 (49 atoms): 378 s on 16 vCPUs (AMD EPYC).", "single points in VASP, in rev-vdW-DF2, with spin (49 atoms): 1,209 s on 16 vCPUs (AMD EPYC)."]}